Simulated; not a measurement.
{"series": "Pt in conducting borides, oxides and phosphides, on a non-metal's site", "what_changes": "the host", "about": "These values are gathered from the members' own records, and the series may have further members that aren't given here. A pair of members is compared in the methods that have both. The methods disagree on it if two put it in opposite orders, each by more than any stated margin, and it's otherwise too close to tell if one is within that margin. Signs are counted likewise. A percentage is null where the mean size is within the margin. Agreement between methods doesn't show that they're right.", "quantities": [{"quantity": "the solution energy from the guest's element, with the replaced atom going to its own pure element, in eV", "methods_and_checks": [{"for": ["TiB₂ (B site)", "ZrB₂ (B site)", "NbB₂ (B site)", "MoP (P site)", "HfB₂ (B site)", "TaB₂ (B site)", "IrO₂ (O site)"], "about": "Calculated in the DFT code at 0 K, at r²SCAN's structures, which began from a learned potential's search. The other methods are single points. These solution energies haven't been checked against measurements."}, {"for": ["RuO₂ (O site)"], "about": "The other methods are single points. These solution energies haven't been checked against measurements."}], "members": [{"member": "TiB₂ (B site)", "note": "Its own record lists a doubt.", "r²SCAN": 5.49, "PBEsol": 5.71, "RPBE": 5.33, "optB86b-vdW": 5.58}, {"member": "ZrB₂ (B site)", "note": "Its own record lists a doubt.", "r²SCAN": 3.49, "PBEsol": 3.77, "RPBE": 3.55, "optB86b-vdW": 3.71}, {"member": "NbB₂ (B site)", "note": "Its own record lists a doubt.", "r²SCAN": 2.03, "PBEsol": 2.32, "RPBE": 2.12, "optB86b-vdW": 2.22}, {"member": "MoP (P site)", "r²SCAN": 3.11, "PBEsol": 3.2, "RPBE": 2.83, "optB86b-vdW": 2.98}, {"member": "RuO₂ (O site)"}, {"member": "HfB₂ (B site)", "note": "Its own record lists a doubt.", "r²SCAN": 3.9, "PBEsol": 4.12, "RPBE": 3.78, "optB86b-vdW": 4.03}, {"member": "TaB₂ (B site)", "note": "Its own record lists a doubt.", "r²SCAN": 1.75, "PBEsol": 2.01, "RPBE": 1.73, "optB86b-vdW": 1.9}, {"member": "IrO₂ (O site)", "r²SCAN": 6.81, "PBEsol": 6.87, "RPBE": 5.96, "optB86b-vdW": 6.74}]}]}